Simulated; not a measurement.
{"series": "Adsorption of SiMe4 on metals with adsorbed O", "what_changes": "the metal, with its usual cover of O", "about": "These values are gathered from the members' own records, and the series may have further members that aren't given here. A pair of members is compared in the methods that have both. The methods disagree on it if two put it in opposite orders, each by more than any stated margin, and it's otherwise too close to tell if one is within that margin. Signs are counted likewise. A percentage is null where the mean size is within the margin. Agreement between methods doesn't show that they're right.", "quantities": [{"quantity": "adsorption energy, in eV", "methods_and_checks": ["Plane-wave PAW DFT, with one adsorbate in a periodic slab's cell. A learned potential proposed the poses, r²SCAN+rVV10 relaxed the best, and the other functionals took its lowest structure, which they relaxed again on metals and left as it was elsewhere, so another form may be lower in them. Each value is for the lowest structure found in which the adsorbate stays whole, counted from the clean slab and the free adsorbate, and is negative for binding. A member that reacted in every start, or in effect in its lowest structure, is missing. Reactions weren't searched for and no barrier was calculated, so a member with no remark on a lower product may be only metastable too. Members can also differ in their cell, as each one's coverage shows, and unlike surfaces in their slab's thickness and in how fully they're ended."], "members": [{"member": "Ru(0001), with a quarter layer of O in hcp hollows (2×2)", "note": "1.0 per nm²; H bonded to the surface's Ru at 2.00 Å; its class is unchecked against measurements", "r²SCAN+rVV10": -0.82, "rev-vdW-DF2": -0.65, "vdW-DF2": -0.5}, {"member": "W(110), with half a layer of O in threefold hollows (2×1)", "note": "0.9 per nm²; no bond to the surface; its class is unchecked against measurements", "r²SCAN+rVV10": -0.5, "rev-vdW-DF2": -0.42, "vdW-DF2": -0.4}, {"member": "Ir(111), with a quarter layer of O in fcc hollows (2×2)", "note": "1.0 per nm²; H bonded to the surface's Ir at 1.95 Å; its class is unchecked against measurements", "r²SCAN+rVV10": -0.76, "rev-vdW-DF2": -0.57, "vdW-DF2": -0.46}], "agreement": {"margin": 0.05, "all methods": {"on_each_member's_sign": {"agree": 3, "disagree": 0}, "on_each_pair's_order": {"agree": 2, "disagree": 0, "too_close_to_tell": 1}}, "rev-vdW-DF2 against r²SCAN+rVV10": {"on_each_member's_sign": {"agree": 3, "disagree": 0}, "on_each_pair's_order": {"agree": 3, "disagree": 0}, "mean_difference": 0.147, "mean_absolute_difference_as_percent_of_the_mean_size": 21.2, "mean_absolute_difference_in_changes_between_members_as_percent_of_their_mean_size": 34.4}, "vdW-DF2 against r²SCAN+rVV10": {"on_each_member's_sign": {"agree": 3, "disagree": 0}, "on_each_pair's_order": {"agree": 2, "disagree": 0, "too_close_to_tell": 1}, "mean_difference": 0.24, "mean_absolute_difference_as_percent_of_the_mean_size": 34.6, "mean_absolute_difference_in_changes_between_members_as_percent_of_their_mean_size": 68.8}}}]}